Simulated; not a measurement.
{"material": "P-43m Cu₃TaTe₄(100) on F-43m ZnSe(110)", "family": "junctions of semiconductors and insulators", "design": {"substrate": "ZnSe", "film": "Cu3TaTe4", "fit": 1}, "method": "One abrupt interface between two stoichiometric slabs in vacuum, at 0 K, with the film strained to the substrate. Indices are on the axes of each space group's standard setting. Each crystal was relaxed beforehand in r²SCAN+rVV10 in VASP. The learned potential PET-MAD ranked its faces and endings, and with D3 chose the arrangement, and but for magnetic metals and some other magnets set the film's thinning and inner displacements and each slab's far face, which DFT holds as they are. r²SCAN+rVV10 in our DFT code (PAW, 480 eV, dipole correction) relaxed up to 6 Å on each side of the interface, and the same atoms of each slab alone, for up to three pairs of endings. The values are those of the pair with the highest work of separation less the cost of its two cuts, which is the potential's less what the bare slabs gain in DFT. Band edges are those of the unstrained bulk crystals in HSE06, plus any spin–orbit shift from r²SCAN in VASP, lined up by the atoms' potentials in each slab's middle, and followed to the interface along any field there.", "check_against_measurements": {"summary": "The valence offsets were compared with published measurements on 103 pairs, whatever face was measured, and the conduction offsets on 40, many of them derived from measured gaps. They were 0.91 and 0.93 eV off (root mean square). Half of the valence offsets were within 0.38 eV, but 19 missed by over 1 eV, and the worst by 3.9 eV. Sorted afterwards, those with a face that is said to be made neutral by a partly filled plane, or with a warning of a field, did no better than predicting no change, and those with a gap of over 6 eV were about 1.2 eV off. The work and the dipole are unchecked. About a fifth of the library was added after this comparison: most of its magnets, ordered alloys and semimetals, every crystal of over 24 atoms, and those with Pr, Nd or a noble gas.", "properties": {"valence offset": {"bar": "missed, with a mean error in a change of 0.92 eV, against a bar of 0.35 and 1.76 for predicting no change", "least_change_taken_as_resolved": "0.95 eV"}, "conduction offset": {"bar": "missed, with a mean error in a change of 0.70 eV, against a bar of 0.35 and 1.42 for predicting no change", "least_change_taken_as_resolved": "0.95 eV"}}}, "known_limit": "Our DFT code often warns that a k-mesh, which is shifted off Γ, lacks the crystal's symmetry. For 107 bulk crystals with that warning, the HSE06 gaps were within 0.1 eV of VASP's. Its effect on the slabs is untested.", "warnings": ["Nothing tests how far the two crystals would react in time, or whether this interface could be grown. Other faces, endings or oxygen contents can give very different values."], "caution": "Some of these results are doubtful; see the notes after them.", "substrate": {"formula": "ZnSe", "space_group": "F-43m", "lattice_lengths_A": [5.645, 5.645, 5.645], "face": "(110)", "cells_in_the_ending": 1, "outer_planes_before_relaxing": "ZnSe, ZnSe at 2.0 Å", "on_the_relaxed_bare_face": "each element's outermost atom lies at a depth of 0.0 Å for Se and 0.6 Å for Zn", "hse06_gap_eV": 2.34, "r2scan_rvv10_gap_without_spin_orbit_coupling_eV": 1.87, "spin_orbit_coupling_included": true, "bare_ionisation_energy_eV": 6.18, "bare_electron_affinity_eV": 3.84}, "film": {"formula": "Cu3TaTe4", "space_group": "P-43m", "lattice_lengths_A": [5.907, 5.907, 5.907], "face": "(100)", "cells_in_the_ending": 2, "outer_planes_before_relaxing": "Cu, Te₄ at 1.4 Å, Cu₄Ta₂ at 3.0 Å", "on_the_relaxed_bare_face": "each element's outermost atom lies at a depth of 0.0 Å for Cu, 1.0 Å for Te and 2.6 Å for Ta", "note": "The lattice lengths are the unstrained crystal's, and the bare levels the strained film's.", "hse06_gap_eV": 1.63, "r2scan_rvv10_gap_without_spin_orbit_coupling_eV": 1.26, "spin_orbit_coupling_included": true, "bare_ionisation_energy_eV": 4.77, "bare_electron_affinity_eV": 3.14}, "fit": "2 cells of Cu₃TaTe₄(100) on 3 of ZnSe(110), with [010] along [001], in 67.6 Å² and 124 atoms; the film is strained by +1.4% and −4.5% in the plane and +1.2% along its normal", "values": {"valence_offset_eV": 1.77, "conduction_offset_eV": 1.06, "work_of_separation_J_per_m2": 0.42, "shortest_distance_across_A": 2.34, "interface_dipole_eV": 0.36, "alignment": "staggered (type II), with the lower conduction edge in ZnSe and the higher valence edge in Cu₃TaTe₄"}, "standard_errors": {}, "definitions": {"valence_offset_eV": "The film's valence edge less the substrate's.", "conduction_offset_eV": "The film's conduction edge less the substrate's.", "work_of_separation_J_per_m2": "The energy to part the interface into two relaxed slabs, with the film still strained.", "shortest_distance_across_A": "The shortest distance between an atom of the substrate and one of the film.", "interface_dipole_eV": "How far joining raises the film's levels against the substrate's, from where a common vacuum level puts them."}, "search": ["the learned potential PET-MAD, with D3's dispersion, relaxed 32 placings, and has a work of separation of 0.48 J/m² for this one", "ZnSe ends, before relaxing and in one cell of its face, in ZnSe, ZnSe at 2.0 Å", "Cu₃TaTe₄(100) is made neutral by a partly filled outer plane, and ends, before relaxing and in 2 cells of its face, in Cu, Te₄ at 1.4 Å, Cu₄Ta₂ at 3.0 Å"], "other_endings": [], "bonding": "shortest distance across 2.34 Å (Cu–Se, the film's atom first); contacts within 1.17 times their covalent radii and 0.7 Å of both atoms' shortest: Cu–Se 1.5 per nm² at 2.34 Å", "structure": {"cell_A": [[0.0, 5.645, 0.0], [-11.974, 0.0, 0.0], [0.0, 0.0, 57.6]], "symbols": "Zn Se Zn Se Zn Se Zn Se Zn Se Zn Se Zn Se Zn Se Zn Se Zn Se Zn Se Zn Se Zn Se Zn Se Zn Se Zn Se Zn Se Zn Se Zn Se Zn Se Zn Se Zn Se Zn Se Zn Se Zn Se Zn Se Zn Se Zn Se Zn Se Zn Se Cu Te Te Te Te Cu Cu Ta Cu Cu Ta Te Te Te Te Cu Cu Te Te Te Te Cu Cu Ta Cu Cu Ta Te Te Te Te Cu Cu Te Te Te Te Cu Cu Ta Cu Cu Ta Te Te Te Te Cu Cu Te Te Te Te Cu Cu Ta Cu Cu Ta Te Te Te Te Cu", "substrate_atoms": 60, "positions_from_the_learned_potential_A": [[-5.99, 3.24, 7.62], [-3.99, 4.36, 6.99], [-7.98, 5.63, 9.05], [-5.99, 1.41, 9.16], [-5.99, 2.83, 11.15], [-7.98, 4.25, 11.11], [-7.98, 0.0, 13.12], [-5.99, 1.41, 13.12], [-5.99, 2.82, 15.12], [-7.98, 4.23, 15.12], [-7.98, 0.0, 17.12], [-5.99, 1.41, 17.12], [-5.99, 2.82, 19.11], [-7.98, 4.23, 19.11], [-7.97, 0.02, 21.06], [-5.97, 1.42, 21.12], [-5.96, 2.8, 23.14], [-7.95, 4.23, 23.06], [-7.87, 0.36, 24.62], [-5.98, 1.59, 25.25], [-2.0, 3.24, 7.62], [-0.0, 4.36, 6.99], [-3.99, 5.63, 9.05], [-2.0, 1.41, 9.16], [-1.99, 2.83, 11.15], [-3.99, 4.25, 11.11], [-3.99, 0.0, 13.12], [-2.0, 1.41, 13.12], [-2.0, 2.82, 15.12], [-3.99, 4.23, 15.12], [-3.99, 0.0, 17.12], [-2.0, 1.41, 17.12], [-2.0, 2.82, 19.11], [-3.99, 4.23, 19.11], [-3.98, 5.63, 21.09], [-2.0, 1.43, 21.14], [-2.02, 2.77, 23.21], [-3.98, 4.24, 23.12], [-4.0, 0.39, 24.71], [-2.0, 1.52, 25.32], [-9.98, 3.24, 7.62], [-7.99, 4.36, 6.99], [-11.97, 5.63, 9.05], [-9.98, 1.41, 9.16], [-9.98, 2.83, 11.15], [-11.97, 4.25, 11.11], [0.0, 0.0, 13.12], [-9.98, 1.41, 13.12], [-9.98, 2.82, 15.12], [0.0, 4.23, 15.12], [0.0, 0.0, 17.12], [-9.98, 1.41, 17.12], [-9.98, 2.82, 19.11], [0.0, 4.23, 19.11], [-0.02, 0.01, 21.07], [-9.98, 1.42, 21.12], [-9.97, 2.88, 23.08], [-0.03, 4.2, 23.08], [-0.1, 0.32, 24.66], [-9.98, 1.42, 25.06], [-3.79, 1.97, 50.61], [-5.41, 3.49, 49.55], [-2.17, 0.46, 49.55], [-11.28, 3.41, 49.61], [-8.26, 0.52, 49.6], [-6.81, 1.93, 48.01], [-3.79, 4.79, 48.01], [-3.79, 1.97, 47.97], [-0.76, 2.02, 48.01], [-9.78, 4.79, 48.03], [-9.77, 1.97, 48.03], [-2.23, 3.46, 46.44], [-5.34, 0.49, 46.44], [-8.22, 3.46, 46.45], [-11.34, 0.49, 46.45], [-3.79, 1.98, 45.03], [-9.78, 1.98, 45.03], [-5.35, 3.45, 43.59], [-2.23, 0.5, 43.59], [-11.34, 3.45, 43.59], [-8.22, 0.5, 43.59], [-6.78, 1.98, 42.04], [-3.79, 4.8, 42.04], [-3.79, 1.97, 42.04], [-0.8, 1.98, 42.04], [-9.78, 4.8, 42.04], [-9.78, 1.97, 42.04], [-2.23, 3.45, 40.48], [-5.35, 0.5, 40.48], [-8.22, 3.45, 40.48], [-11.34, 0.5, 40.48], [-3.79, 1.98, 39.05], [-9.78, 1.98, 39.05], [-5.35, 3.45, 37.61], [-2.23, 0.5, 37.61], [-11.34, 3.45, 37.61], [-8.22, 0.5, 37.61], [-6.78, 1.98, 36.06], [-3.79, 4.8, 36.06], [-3.79, 1.97, 36.06], [-0.8, 1.98, 36.06], [-9.78, 4.8, 36.06], [-9.78, 1.97, 36.06], [-2.23, 3.45, 34.5], [-5.35, 0.5, 34.5], [-8.22, 3.45, 34.5], [-11.34, 0.5, 34.5], [-3.79, 1.98, 33.07], [-9.78, 1.98, 33.07], [-5.38, 3.44, 31.66], [-2.21, 0.5, 31.68], [-11.32, 3.46, 31.64], [-8.23, 0.5, 31.62], [-6.76, 1.93, 30.06], [-3.77, 4.78, 30.15], [-3.79, 1.97, 30.11], [-0.83, 2.03, 30.1], [-9.76, 4.79, 30.07], [-9.79, 1.97, 30.07], [-2.31, 3.43, 28.52], [-5.27, 0.47, 28.55], [-8.2, 3.45, 28.49], [-11.42, 0.46, 28.58], [-9.84, 1.97, 27.33]], "relaxed_positions_A": [[-5.99, 3.24, 7.62], [-3.99, 4.36, 6.99], [-7.98, 5.63, 9.05], [-5.99, 1.41, 9.16], [-5.99, 2.83, 11.15], [-7.98, 4.25, 11.11], [-7.98, 0.0, 13.12], [-5.99, 1.41, 13.12], [-5.99, 2.82, 15.12], [-7.98, 4.23, 15.12], [-7.98, 0.0, 17.12], [-5.99, 1.41, 17.12], [-5.99, 2.82, 19.11], [-7.98, 4.23, 19.11], [-7.97, 0.03, 21.07], [-5.97, 1.42, 21.11], [-5.96, 2.8, 23.15], [-7.95, 4.23, 23.04], [-7.88, 0.36, 24.62], [-5.99, 1.61, 25.24], [-2.0, 3.24, 7.62], [-0.0, 4.36, 6.99], [-3.99, 5.63, 9.05], [-2.0, 1.41, 9.16], [-1.99, 2.83, 11.15], [-3.99, 4.25, 11.11], [-3.99, 0.0, 13.12], [-2.0, 1.41, 13.12], [-2.0, 2.82, 15.12], [-3.99, 4.23, 15.12], [-3.99, 0.0, 17.12], [-2.0, 1.41, 17.12], [-2.0, 2.82, 19.11], [-3.99, 4.23, 19.11], [-3.98, 5.64, 21.1], [-2.0, 1.43, 21.13], [-2.02, 2.76, 23.23], [-3.98, 4.24, 23.12], [-4.01, 0.38, 24.75], [-2.0, 1.52, 25.31], [-9.98, 3.24, 7.62], [-7.99, 4.36, 6.99], [-11.97, 5.63, 9.05], [-9.98, 1.41, 9.16], [-9.98, 2.83, 11.15], [-11.97, 4.25, 11.11], [0.0, 0.0, 13.12], [-9.98, 1.41, 13.12], [-9.98, 2.82, 15.12], [0.0, 4.23, 15.12], [0.0, 0.0, 17.12], [-9.98, 1.41, 17.12], [-9.98, 2.82, 19.11], [0.0, 4.23, 19.11], [-0.02, 0.01, 21.09], [-9.99, 1.42, 21.11], [-9.96, 2.87, 23.11], [-0.03, 4.2, 23.07], [-0.09, 0.32, 24.67], [-9.97, 1.43, 25.07], [-3.79, 1.96, 50.62], [-5.41, 3.48, 49.55], [-2.17, 0.45, 49.55], [-11.29, 3.4, 49.62], [-8.26, 0.52, 49.61], [-6.81, 1.92, 48.01], [-3.79, 4.79, 48.02], [-3.79, 1.97, 47.98], [-0.77, 2.02, 48.01], [-9.78, 4.78, 48.04], [-9.78, 1.96, 48.03], [-2.23, 3.45, 46.45], [-5.35, 0.48, 46.45], [-8.22, 3.45, 46.46], [-11.34, 0.48, 46.46], [-3.8, 1.97, 45.03], [-9.78, 1.97, 45.03], [-5.35, 3.44, 43.6], [-2.23, 0.49, 43.6], [-11.34, 3.44, 43.6], [-8.22, 0.49, 43.6], [-6.79, 1.97, 42.04], [-3.8, 4.79, 42.05], [-3.79, 1.97, 42.04], [-0.8, 1.97, 42.04], [-9.78, 4.79, 42.05], [-9.78, 1.97, 42.04], [-2.23, 3.45, 40.49], [-5.35, 0.49, 40.49], [-8.22, 3.45, 40.49], [-11.34, 0.49, 40.49], [-3.8, 1.97, 39.05], [-9.78, 1.97, 39.05], [-5.35, 3.44, 37.62], [-2.23, 0.49, 37.62], [-11.34, 3.44, 37.62], [-8.22, 0.49, 37.62], [-6.79, 1.97, 36.06], [-3.8, 4.79, 36.07], [-3.79, 1.97, 36.06], [-0.8, 1.97, 36.06], [-9.78, 4.79, 36.07], [-9.78, 1.97, 36.06], [-2.23, 3.45, 34.51], [-5.35, 0.49, 34.51], [-8.22, 3.45, 34.51], [-11.34, 0.49, 34.51], [-3.8, 1.97, 33.07], [-9.78, 1.97, 33.07], [-5.37, 3.44, 31.65], [-2.21, 0.5, 31.68], [-11.32, 3.46, 31.64], [-8.23, 0.5, 31.62], [-6.76, 1.94, 30.06], [-3.77, 4.79, 30.15], [-3.79, 1.97, 30.1], [-0.84, 2.03, 30.11], [-9.77, 4.79, 30.07], [-9.79, 1.98, 30.08], [-2.3, 3.44, 28.53], [-5.27, 0.47, 28.55], [-8.19, 3.46, 28.49], [-11.42, 0.47, 28.58], [-9.82, 1.96, 27.35]], "largest_force_eV_per_A": 0.026}, "notes_on_the_results": {"warnings": ["Cu₃TaTe₄'s bare levels, and so the dipole, are those of its partly filled plane, and may be far from a real surface's. So may the line-up, where the crystals hardly bond."]}, "run_times": ["structure search with the learned potential PET-MAD and D3 (124 atoms): 181 s on 16 vCPUs (AMD EPYC).", "r²SCAN+rVV10 potentials and edges of a bulk crystal in our DFT code, 2 runs (2 to 8 atoms): 5 to 8 s each on 16 vCPUs (AMD EPYC, Intel Xeon).", "HSE06 band edges of a bulk crystal in our DFT code, 2 runs (2 to 8 atoms): 6 to 18 s each on 16 vCPUs (AMD EPYC).", "r²SCAN+rVV10 relaxation of a slab in our DFT code, 3 runs (60 to 124 atoms): 61 to 685 s each on 16 vCPUs (Intel Xeon).", "r²SCAN+rVV10 single point of a slab in our DFT code, 3 runs (60 to 124 atoms): 52 to 220 s each on 16 vCPUs (Intel Xeon)."]}